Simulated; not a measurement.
{"series": "Adsorption of Mo(CO)6 on bixbyite Y₂O₃(111)", "what_changes": "how the surface is ended", "about": "These values are gathered from the members' own records, and the series may have further members that aren't given here. A pair of members is compared in the methods that have both. The methods disagree on it if two put it in opposite orders, each by more than any stated margin, and it's otherwise too close to tell if one is within that margin. Signs are counted likewise. A percentage is null where the mean size is within the margin. Agreement between methods doesn't show that they're right.", "quantities": [{"quantity": "adsorption energy, in eV", "methods_and_checks": ["Plane-wave PAW DFT, with one adsorbate in a periodic slab's cell. A learned potential proposed the poses, r²SCAN+rVV10 relaxed the best, and the other functionals took its lowest structure, which they relaxed again on metals and left as it was elsewhere, so another form may be lower in them. Each value is for the lowest structure found in which the adsorbate stays whole, counted from the clean slab and the free adsorbate, and is negative for binding. A member that reacted in every start, or in effect in its lowest structure, is missing. Reactions weren't searched for and no barrier was calculated, so a member with no remark on a lower product may be only metastable too. Members can also differ in their cell, as each one's coverage shows, and unlike surfaces in their slab's thickness and in how fully they're ended."], "members": [{"member": "bare bixbyite Y₂O₃(111)", "note": "0.5 per nm²; O bonded to the surface's Y at 2.38 Å; its class is unchecked against measurements", "r²SCAN+rVV10": -2.09, "rev-vdW-DF2": -1.69, "RPBE-D3": -1.32, "HSE06-D3": -2.18, "ωB97M-V": -1.95}, {"member": "fluorinated bixbyite Y₂O₃(111), with 3.1 bridging F per nm²", "note": "0.5 per nm²; O bonded to the surface's Y at 2.33 Å, with 2 Y–O bonds of the slab opened; its class is unchecked against measurements", "r²SCAN+rVV10": -1.26, "rev-vdW-DF2": -0.83, "RPBE-D3": -0.37, "HSE06-D3": -1.29, "ωB97M-V": -1.09}, {"member": "hydroxylated bixbyite Y₂O₃(111), with 3.1 bridging OH per nm²", "note": "0.5 per nm²; O bonded to the surface's Y at 2.35 Å, with 2 Y–O bonds of the slab opened; its class is unchecked against measurements", "r²SCAN+rVV10": -1.6, "rev-vdW-DF2": -1.2, "RPBE-D3": -0.99, "HSE06-D3": -1.78, "ωB97M-V": -1.37}], "agreement": {"margin": 0.05, "all methods": {"on_each_member's_sign": {"agree": 3, "disagree": 0}, "on_each_pair's_order": {"agree": 3, "disagree": 0}}, "rev-vdW-DF2 against r²SCAN+rVV10": {"on_each_member's_sign": {"agree": 3, "disagree": 0}, "on_each_pair's_order": {"agree": 3, "disagree": 0}, "mean_difference": 0.41, "mean_absolute_difference_as_percent_of_the_mean_size": 24.8, "mean_absolute_difference_in_changes_between_members_as_percent_of_their_mean_size": 3.6}, "RPBE-D3 against r²SCAN+rVV10": {"on_each_member's_sign": {"agree": 3, "disagree": 0}, "on_each_pair's_order": {"agree": 3, "disagree": 0}, "mean_difference": 0.757, "mean_absolute_difference_as_percent_of_the_mean_size": 45.9, "mean_absolute_difference_in_changes_between_members_as_percent_of_their_mean_size": 33.7}, "HSE06-D3 against r²SCAN+rVV10": {"on_each_member's_sign": {"agree": 3, "disagree": 0}, "on_each_pair's_order": {"agree": 3, "disagree": 0}, "mean_difference": -0.1, "mean_absolute_difference_as_percent_of_the_mean_size": 6.1, "mean_absolute_difference_in_changes_between_members_as_percent_of_their_mean_size": 18.1}, "ωB97M-V against r²SCAN+rVV10": {"on_each_member's_sign": {"agree": 3, "disagree": 0}, "on_each_pair's_order": {"agree": 3, "disagree": 0}, "mean_difference": 0.18, "mean_absolute_difference_as_percent_of_the_mean_size": 10.9, "mean_absolute_difference_in_changes_between_members_as_percent_of_their_mean_size": 10.8}}}]}